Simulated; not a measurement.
{"material": "I4mm BaSrTi₂O₆(100) [perovskite (110)] on F-43m BeTe(110)", "family": "junctions of semiconductors and insulators", "design": {"substrate": "BeTe", "film": "BaSrTi2O6", "fit": 1}, "method": "One abrupt interface between two stoichiometric slabs in vacuum, at 0 K, with the film strained to the substrate. Indices are on the axes of each space group's standard setting. Each crystal was relaxed beforehand in r²SCAN+rVV10 in VASP. The learned potential PET-MAD ranked its faces and endings, and with D3 chose the arrangement, and but for magnetic metals and some other magnets set the film's thinning and inner displacements and each slab's far face, which DFT holds as they are. r²SCAN+rVV10 in our DFT code (PAW, 480 eV, dipole correction) relaxed up to 6 Å on each side of the interface, and the same atoms of each slab alone, for up to three pairs of endings. The values are those of the pair with the highest work of separation less the cost of its two cuts, which is the potential's less what the bare slabs gain in DFT. Band edges are those of the unstrained bulk crystals in HSE06, plus any spin–orbit shift from r²SCAN in VASP, lined up by the atoms' potentials in each slab's middle, and followed to the interface along any field there.", "check_against_measurements": {"summary": "The valence offsets were compared with published measurements on 103 pairs, whatever face was measured, and the conduction offsets on 40, many of them derived from measured gaps. They were 0.91 and 0.93 eV off (root mean square). Half of the valence offsets were within 0.38 eV, but 19 missed by over 1 eV, and the worst by 3.9 eV. Sorted afterwards, those with a face that is said to be made neutral by a partly filled plane, or with a warning of a field, did no better than predicting no change, and those with a gap of over 6 eV were about 1.2 eV off. The work and the dipole are unchecked. About a fifth of the library was added after this comparison: most of its magnets, ordered alloys and semimetals, every crystal of over 24 atoms, and those with Pr, Nd or a noble gas.", "properties": {"valence offset": {"bar": "missed, with a mean error in a change of 0.92 eV, against a bar of 0.35 and 1.76 for predicting no change", "least_change_taken_as_resolved": "0.95 eV"}, "conduction offset": {"bar": "missed, with a mean error in a change of 0.70 eV, against a bar of 0.35 and 1.42 for predicting no change", "least_change_taken_as_resolved": "0.95 eV"}}}, "known_limit": "Our DFT code often warns that a k-mesh, which is shifted off Γ, lacks the crystal's symmetry. For 107 bulk crystals with that warning, the HSE06 gaps were within 0.1 eV of VASP's. Its effect on the slabs is untested.", "warnings": ["BaSrTi₂O₆ is a small ordered cell, which stands for a crystal whose mixed atoms are usually disordered. Its gap and band edges may differ from a random one's by a few tenths of an eV.", "Nothing tests how far the two crystals would react in time, or whether this interface could be grown. Other faces, endings or oxygen contents can give very different values."], "caution": "Some of these results are doubtful; see the notes after them.", "substrate": {"formula": "BeTe", "space_group": "F-43m", "lattice_lengths_A": [5.645, 5.645, 5.645], "face": "(110)", "cells_in_the_ending": 1, "outer_planes_before_relaxing": "BeTe, BeTe at 2.0 Å", "on_the_relaxed_bare_face": "each element's outermost atom lies at a depth of 0.0 Å for Te and 0.6 Å for Be", "hse06_gap_eV": 2.38, "r2scan_rvv10_gap_without_spin_orbit_coupling_eV": 2.3, "spin_orbit_coupling_included": true, "bare_ionisation_energy_eV": 5.42, "bare_electron_affinity_eV": 3.03}, "film": {"formula": "BaSrTi2O6", "space_group": "I4mm", "lattice_lengths_A": [5.577, 5.577, 7.928], "face": "(100)", "cells_in_the_ending": 1, "outer_planes_before_relaxing": "O₂, BaSrTi₂O₂ at 1.4 Å, O₄ at 2.8 Å (the cut goes through a plane of O₄, and leaves it partly filled, with O₂)", "on_the_relaxed_bare_face": "each element's outermost atom lies at a depth of 0.0 Å for O, 0.9 Å for Ba, 1.1 Å for Ti and 1.2 Å for Sr", "note": "The lattice lengths are the unstrained crystal's, and the bare levels the strained film's.", "hse06_gap_eV": 3.31, "r2scan_rvv10_gap_without_spin_orbit_coupling_eV": 2.23, "spin_orbit_coupling_included": true, "bare_ionisation_energy_eV": 6.86, "bare_electron_affinity_eV": 3.55}, "fit": "1 cell of BaSrTi₂O₆(100) on 2 of BeTe(110), with [010] along [001], in 45.1 Å² and 110 atoms; the film is strained by +1.2% and +0.7% in the plane and +0.1% along its normal", "values": {"valence_offset_eV": -3.5, "conduction_offset_eV": -2.58, "work_of_separation_J_per_m2": 1.46, "shortest_distance_across_A": 1.56, "interface_dipole_eV": -2.06, "alignment": "a broken gap (type III), with the lower conduction edge in BaSrTi₂O₆ and the higher valence edge in BeTe"}, "standard_errors": {"valence_offset_eV": 0.2, "conduction_offset_eV": 0.2, "interface_dipole_eV": 0.2}, "definitions": {"valence_offset_eV": "The film's valence edge less the substrate's.", "conduction_offset_eV": "The film's conduction edge less the substrate's.", "work_of_separation_J_per_m2": "The energy to part the interface into two relaxed slabs, with the film still strained.", "shortest_distance_across_A": "The shortest distance between an atom of the substrate and one of the film.", "interface_dipole_eV": "How far joining raises the film's levels against the substrate's, from where a common vacuum level puts them.", "standard_errors": "Rough allowances for tied endings, a field in a slab, charge in r²SCAN's bands or a semimetal's gap on the k-mesh. They aren't statistical, and leave out the method's own error."}, "search": ["the learned potential PET-MAD, with D3's dispersion, relaxed 32 placings, and has a work of separation of 1.64 J/m² for this one", "BeTe ends, before relaxing and in one cell of its face, in BeTe, BeTe at 2.0 Å", "BaSrTi₂O₆ ends, before relaxing and in one cell of its face, in O₂, BaSrTi₂O₂ at 1.4 Å, O₄ at 2.8 Å (the cut goes through a plane of O₄, and leaves it partly filled, with O₂)", "BaSrTi₂O₆'s indices are on its ordered cell's axes, and its (100) is the (110) face of its parent perovskite"], "other_endings": [], "bonding": "shortest distance across 1.56 Å (O–Be, the film's atom first); contacts within 1.17 times their covalent radii and 0.7 Å of both atoms' shortest: O–Be 4.4 per nm² at 1.56 Å, Sr–Te 2.2 per nm² at 3.31 Å, Ba–Te 2.2 per nm² at 3.35 Å", "structure": {"cell_A": [[0.0, 5.645, 0.0], [-7.983, 0.0, 0.0], [0.0, 0.0, 51.84]], "symbols": "Be Te Be Te Be Te Be Te Be Te Be Te Be Te Be Te Be Te Be Te Be Te Be Te Be Te Be Te Be Te Be Te Be Te Be Te Be Te Be Te O O Ba Sr Ti Ti O O O O O O Ba Sr Ti Ti O O O O O O Ba Sr Ti Ti O O O O O O Ba Sr Ti Ti O O O O O O Ba Sr Ti Ti O O O O O O Ba Sr Ti Ti O O O O O O Ba Sr Ti Ti O O O O", "substrate_atoms": 40, "positions_from_the_learned_potential_A": [[-1.99, 2.41, 7.22], [-3.99, 1.3, 6.58], [-3.99, 0.01, 8.66], [-1.99, 4.24, 8.74], [-1.99, 2.81, 10.73], [-3.99, 1.4, 10.71], [-3.99, 0.0, 12.7], [-2.0, 4.23, 12.7], [-2.0, 2.82, 14.7], [-3.99, 1.41, 14.7], [-3.99, 0.0, 16.7], [-2.0, 4.23, 16.7], [-2.0, 2.82, 18.69], [-3.99, 1.41, 18.69], [-4.0, 5.64, 20.71], [-2.0, 4.24, 20.66], [-2.0, 2.81, 22.64], [-3.99, 1.4, 22.68], [-3.97, 0.01, 24.76], [-2.0, 4.11, 24.65], [-5.98, 2.41, 7.22], [-7.98, 1.3, 6.58], [-7.98, 0.01, 8.66], [-5.98, 4.24, 8.74], [-5.99, 2.81, 10.73], [-7.98, 1.4, 10.71], [0.0, 0.0, 12.7], [-5.99, 4.23, 12.7], [-5.99, 2.82, 14.7], [-7.98, 1.41, 14.7], [-7.98, 0.0, 16.7], [-5.99, 4.23, 16.7], [-5.99, 2.82, 18.69], [0.0, 1.41, 18.69], [-0.0, 5.64, 20.71], [-5.99, 4.23, 20.65], [-5.99, 2.8, 22.65], [-0.01, 1.4, 22.69], [-0.03, 0.02, 24.78], [-5.99, 4.23, 24.55], [-3.81, 1.16, 45.24], [-0.03, 3.66, 45.26], [-5.94, 2.36, 44.33], [-1.92, 2.42, 44.1], [-7.9, 4.95, 44.08], [-3.88, 5.48, 44.1], [-5.94, 5.21, 44.18], [-1.98, 5.13, 44.09], [-7.86, 3.89, 42.61], [-0.01, 1.13, 42.94], [-3.98, 0.83, 42.6], [-3.97, 3.6, 42.88], [-1.91, 5.2, 41.34], [-5.87, 5.18, 41.35], [-3.87, 2.45, 41.4], [-7.83, 2.34, 41.38], [-1.99, 2.36, 41.38], [-5.98, 2.29, 41.38], [-3.96, 0.89, 39.97], [-3.96, 3.72, 40.0], [-7.96, 3.72, 39.99], [-7.95, 0.9, 39.96], [-5.9, 2.38, 38.59], [-1.88, 2.41, 38.59], [-7.85, 5.27, 38.59], [-3.86, 5.26, 38.59], [-5.98, 5.14, 38.58], [-1.99, 5.12, 38.58], [-7.95, 3.71, 37.18], [-7.95, 0.9, 37.21], [-3.96, 0.89, 37.2], [-3.96, 3.72, 37.17], [-1.91, 5.21, 35.79], [-5.87, 5.23, 35.8], [-3.86, 2.44, 35.8], [-7.85, 2.44, 35.8], [-1.99, 2.32, 35.79], [-5.98, 2.3, 35.79], [-3.96, 0.89, 34.39], [-3.96, 3.72, 34.41], [-7.96, 3.72, 34.4], [-7.95, 0.9, 34.38], [-5.9, 2.38, 33.0], [-1.88, 2.41, 33.0], [-7.85, 5.27, 33.0], [-3.86, 5.26, 33.0], [-5.98, 5.14, 33.0], [-1.99, 5.12, 33.0], [-7.92, 3.75, 31.5], [-7.93, 0.93, 31.63], [-3.97, 0.92, 31.62], [-3.98, 3.75, 31.49], [-1.91, 5.15, 30.28], [-5.88, 5.23, 30.3], [-3.86, 2.4, 30.19], [-7.84, 2.4, 30.19], [-1.99, 2.28, 30.24], [-5.98, 2.34, 30.14], [-4.0, 0.76, 28.93], [-3.87, 3.46, 28.59], [-0.08, 3.47, 28.59], [-7.91, 0.77, 28.93], [-5.91, 2.19, 27.23], [-1.91, 2.13, 27.34], [-7.83, 5.18, 27.62], [-3.82, 5.18, 27.6], [-5.99, 4.99, 27.7], [-1.99, 5.15, 27.64], [-0.01, 0.69, 26.16], [-3.95, 0.69, 26.15]], "relaxed_positions_A": [[-1.99, 2.41, 7.22], [-3.99, 1.3, 6.58], [-3.99, 0.01, 8.66], [-1.99, 4.24, 8.74], [-1.99, 2.81, 10.73], [-3.99, 1.4, 10.71], [-3.99, 0.0, 12.7], [-2.0, 4.23, 12.7], [-2.0, 2.82, 14.7], [-3.99, 1.41, 14.7], [-3.99, 0.0, 16.7], [-2.0, 4.23, 16.7], [-2.0, 2.82, 18.69], [-3.99, 1.41, 18.69], [-3.99, 5.64, 20.7], [-2.0, 4.24, 20.67], [-2.0, 2.82, 22.64], [-3.98, 1.41, 22.69], [-3.96, 0.05, 24.77], [-2.0, 4.12, 24.67], [-5.98, 2.41, 7.22], [-7.98, 1.3, 6.58], [-7.98, 0.01, 8.66], [-5.98, 4.24, 8.74], [-5.99, 2.81, 10.73], [-7.98, 1.4, 10.71], [0.0, 0.0, 12.7], [-5.99, 4.23, 12.7], [-5.99, 2.82, 14.7], [-7.98, 1.41, 14.7], [-7.98, 0.0, 16.7], [-5.99, 4.23, 16.7], [-5.99, 2.82, 18.69], [0.0, 1.41, 18.69], [-0.0, 5.64, 20.7], [-5.99, 4.23, 20.66], [-5.99, 2.81, 22.63], [-0.01, 1.41, 22.69], [-0.03, 0.05, 24.79], [-5.99, 4.24, 24.57], [-3.81, 1.15, 45.24], [-0.04, 3.65, 45.26], [-5.94, 2.35, 44.33], [-1.92, 2.41, 44.09], [-7.9, 4.93, 44.07], [-3.88, 5.47, 44.09], [-5.94, 5.2, 44.18], [-1.98, 5.12, 44.09], [-7.86, 3.87, 42.6], [-0.01, 1.12, 42.94], [-3.98, 0.82, 42.59], [-3.97, 3.58, 42.87], [-1.91, 5.19, 41.34], [-5.87, 5.17, 41.35], [-3.87, 2.44, 41.39], [-7.83, 2.33, 41.37], [-1.99, 2.34, 41.38], [-5.98, 2.28, 41.37], [-3.96, 0.88, 39.97], [-3.96, 3.71, 39.99], [-7.96, 3.7, 39.99], [-7.95, 0.89, 39.96], [-5.9, 2.37, 38.58], [-1.88, 2.4, 38.59], [-7.85, 5.25, 38.58], [-3.86, 5.25, 38.58], [-5.98, 5.13, 38.58], [-1.99, 5.11, 38.58], [-7.96, 3.7, 37.17], [-7.95, 0.89, 37.2], [-3.97, 0.88, 37.19], [-3.96, 3.71, 37.17], [-1.91, 5.19, 35.79], [-5.88, 5.22, 35.79], [-3.86, 2.43, 35.79], [-7.85, 2.43, 35.79], [-1.99, 2.31, 35.79], [-5.98, 2.28, 35.79], [-3.96, 0.88, 34.38], [-3.96, 3.71, 34.41], [-7.96, 3.7, 34.4], [-7.95, 0.89, 34.37], [-5.9, 2.37, 33.0], [-1.88, 2.4, 33.0], [-7.85, 5.25, 33.0], [-3.86, 5.25, 33.0], [-5.98, 5.13, 33.0], [-1.99, 5.11, 33.0], [-7.93, 3.74, 31.53], [-7.94, 0.92, 31.64], [-3.98, 0.9, 31.64], [-3.98, 3.74, 31.51], [-1.91, 5.15, 30.28], [-5.88, 5.21, 30.29], [-3.85, 2.39, 30.18], [-7.84, 2.39, 30.19], [-1.99, 2.27, 30.26], [-5.98, 2.34, 30.17], [-4.01, 0.77, 28.95], [-3.88, 3.47, 28.62], [-0.08, 3.47, 28.62], [-7.91, 0.77, 28.95], [-5.91, 2.21, 27.23], [-1.91, 2.13, 27.32], [-7.84, 5.2, 27.61], [-3.83, 5.21, 27.6], [-5.99, 5.01, 27.72], [-1.99, 5.16, 27.66], [-0.01, 0.74, 26.19], [-3.93, 0.75, 26.17]], "largest_force_eV_per_A": 0.019}, "notes_on_the_results": {"warnings": ["Alone, the slab of BaSrTi₂O₆ carries a field, by which its bare levels were moved 0.14 eV.", "In the slab of BaSrTi₂O₆, the elements' potentials have shifted from the bulk's by amounts that differ by 0.29 eV, and their mean places its edges.", "BaSrTi₂O₆'s bare levels, and so the dipole, are those of its partly filled plane, and may be far from a real surface's. So may the line-up, where the crystals hardly bond.", "In r²SCAN's narrower gaps the two crystals' bands overlap, so charge that passes between them may make the offsets too small.", "The joined cell has rearranged, moving an atom of O in BaSrTi₂O₆ by 2.7 Å, and another search could end elsewhere.", "Alone, the slab of BaSrTi₂O₆ has rearranged, moving an atom of O by 2.7 Å, much as in the joined cell. Its bare levels are that slab's, and the work is measured against it."]}, "run_times": ["structure search with the learned potential PET-MAD and D3 (110 atoms): 452 s on 16 vCPUs (AMD EPYC).", "r²SCAN+rVV10 potentials and edges of a bulk crystal in our DFT code, 2 runs (2 to 10 atoms): 4 to 10 s each on 16 vCPUs (AMD EPYC).", "HSE06 band edges of a bulk crystal in our DFT code, 2 runs (2 to 10 atoms): 6 to 11 s each on 16 vCPUs (AMD EPYC, Intel Xeon).", "r²SCAN+rVV10 relaxation of a slab in our DFT code, 3 runs (40 to 110 atoms): 18 to 175 s each on 16 vCPUs (AMD EPYC).", "r²SCAN+rVV10 single point of a slab in our DFT code, 3 runs (40 to 110 atoms): 22 to 150 s each on 16 vCPUs (AMD EPYC, Intel Xeon)."]}